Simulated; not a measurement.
{"series": "Core-level shifts of the host's atoms around a guest on a site of Hf next to a vacancy of O in Hf₀.₅Zr₀.₅O₂ in hafnia's polar orthorhombic form, with Hf and Zr in alternate (001) planes", "what_changes": "the guest and the charge, and with them at times the shape or the kind of site", "about": "These values are gathered from the members' own records, and the series may have further members that aren't given here. A pair of members is compared in the methods that have both. The methods disagree on it if two put it in opposite orders, each by more than any stated margin, and it's otherwise too close to tell if one is within that margin. Signs are counted likewise. A percentage is null where the mean size is within the margin. Agreement between methods doesn't show that they're right.", "quantities": [{"quantity": "the O 1s shift of any O that is bonded to H, or else of the defect's own O, or else of the one whose bonds it changes most, or if our count of bonds finds none, of the one within 5.5 Å that has the largest initial-state shift, against its own site in the perfect crystal (or, if it's on none, the mean of the sites), in eV", "methods_and_checks": ["Each is a ΔSCF shift in VASP, with a whole core hole, on r²SCAN's structure in a cell of 144 sites, and is positive for a higher binding energy. A small v is a vacancy. This method missed its lab check: r²SCAN's shifts of hosts' atoms were a mean 56% off those measured for the same bonds at surfaces, at interfaces and in films, mostly too large at charged defects and too small at neutral ones, and its shifts of guests were 89% off. That of Si–H in silicon had the wrong sign, and no metal's line was checked."], "members": [{"member": "Al_Hf–v_O(+1)", "note": "The O is on or near a site of its own, 1.9 Å from the nearest part of the defect, and has 1 Al at 1.90 Å, 1 Hf at 2.10 Å and 1 Zr at 2.23 Å. The empty site of O is of kind 3 of 4, which has 2 Hf at 2.04 to 2.13 Å and 1 Zr at 2.17 Å in the perfect crystal. Another O's initial-state shift in r²SCAN is the other way, -0.35 eV against this one's +0.38.", "r²SCAN": 0.41, "HSE06": 0.41, "PBEsol": 0.37}, {"member": "Al_Hf–v_O(-1)", "note": "The O is on or near a site of its own, 1.9 Å from the nearest part of the defect, and has 1 Al at 1.93 Å, 2 Zr at 2.06 to 2.26 Å and 1 Hf at 2.57 Å. The empty site of O is of kind 2 of 4, which has 2 Hf at 2.13 to 2.25 Å and 2 Zr at 2.13 to 2.26 Å in the perfect crystal.", "r²SCAN": -0.52, "HSE06": -0.58, "PBEsol": -0.51}, {"member": "Ga_Hf–v_O(+1)", "note": "The O is on or near a site of its own, 2.0 Å from the nearest part of the defect, and has 1 Ga at 1.96 Å, 2 Zr at 2.20 to 2.33 Å and 1 Hf at 2.44 Å. The empty site of O is of kind 3 of 4, which has 2 Hf at 2.04 to 2.14 Å and 1 Zr at 2.17 Å in the perfect crystal. Another O's initial-state shift in r²SCAN is the other way, -0.23 eV against this one's +0.42.", "r²SCAN": 0.22, "HSE06": 0.21, "PBEsol": 0.19}, {"member": "Ga_Hf–v_O(-1)", "note": "The O is on or near a site of its own, 2.1 Å from the nearest part of the defect, and has 1 Ga at 2.14 Å, 2 Zr at 2.17 to 2.22 Å and 1 Hf at 2.23 Å. The empty site of O is of kind 3 of 4, which has 2 Hf at 2.04 to 2.14 Å and 1 Zr at 2.17 Å in the perfect crystal.", "r²SCAN": -0.53, "HSE06": -0.55, "PBEsol": -0.5}, {"member": "Ga_Hf–v_O(-3)", "note": "The O is on or near a site of its own, 2.1 Å from the nearest part of the defect, and has 1 Ga at 2.05 Å and 2 Zr at 2.05 to 2.06 Å. The empty site of O is of kind 3 of 4, which has 2 Hf at 2.04 to 2.14 Å and 1 Zr at 2.17 Å in the perfect crystal.", "r²SCAN": -0.75, "HSE06": -0.82, "PBEsol": -0.68}, {"member": "La_Hf–v_O(+1)", "note": "The O is on or near a site of its own, 2.4 Å from the nearest part of the defect, and has 2 Zr at 2.11 to 2.24 Å, 1 Hf at 2.15 Å and 1 La at 2.44 Å. The empty site of O is of kind 3 of 4, which has 2 Hf at 2.04 to 2.13 Å and 1 Zr at 2.17 Å in the perfect crystal. Another O's initial-state shift in r²SCAN is the other way, +0.62 eV against this one's -0.22.", "r²SCAN": -0.29, "HSE06": -0.3, "PBEsol": -0.27}, {"member": "La_Hf–v_O(-1)", "note": "The O is on or near a site of its own, 2.5 Å from the nearest part of the defect, and has 2 Zr at 2.10 to 2.24 Å, 1 Hf at 2.15 Å and 1 La at 2.47 Å. The empty site of O is of kind 3 of 4, which has 2 Hf at 2.04 to 2.13 Å and 1 Zr at 2.17 Å in the perfect crystal.", "r²SCAN": -0.53, "HSE06": -0.55, "PBEsol": -0.5}, {"member": "La_Hf–v_O(-3)", "note": "The O is on or near a site of its own, 2.5 Å from the nearest part of the defect, and has 2 Zr at 2.09 to 2.24 Å, 1 Hf at 2.14 Å and 1 La at 2.52 Å. The empty site of O is of kind 3 of 4, which has 2 Hf at 2.04 to 2.13 Å and 1 Zr at 2.17 Å in the perfect crystal.", "r²SCAN": -0.79, "HSE06": -0.82, "PBEsol": -0.76}, {"member": "Mg_Hf–v_O(-2)", "note": "The O is on or near a site of its own, 2.2 Å from the nearest part of the defect, and has 2 Zr at 2.06 to 2.22 Å, 1 Hf at 2.21 Å and 1 Mg at 2.22 Å. The empty site of O is of kind 2 of 4, which has 2 Hf at 2.13 to 2.25 Å and 2 Zr at 2.13 to 2.26 Å in the perfect crystal.", "r²SCAN": -0.74, "HSE06": -0.8, "PBEsol": -0.72}, {"member": "Mg_Hf–v_O(0)", "note": "The O is on or near a site of its own, 2.1 Å from the nearest part of the defect, and has 2 Zr at 2.09 to 2.22 Å, 1 Mg at 2.12 Å and 1 Hf at 2.15 Å. The empty site of O is of kind 3 of 4, which has 2 Hf at 2.04 to 2.13 Å and 1 Zr at 2.17 Å in the perfect crystal. Another O's initial-state shift in r²SCAN is the other way, +0.40 eV against this one's -0.51.", "r²SCAN": -0.44, "HSE06": -0.47, "PBEsol": -0.43}, {"member": "Sc_Hf–v_O(+1)", "note": "The O is on or near a site of its own, 2.1 Å from the nearest part of the defect, and has 1 Hf at 2.05 Å, 1 Sc at 2.13 Å and 1 Zr at 2.18 Å. The empty site of O is of kind 3 of 4, which has 2 Hf at 2.04 to 2.13 Å and 1 Zr at 2.17 Å in the perfect crystal.", "r²SCAN": 0.12, "HSE06": 0.13, "PBEsol": 0.1}, {"member": "Sc_Hf–v_O(-1)", "note": "The O is on or near a site of its own, 2.1 Å from the nearest part of the defect, and has 1 Hf at 2.01 Å, 1 Zr at 2.12 Å and 1 Sc at 2.14 Å. The empty site of O is of kind 2 of 4, which has 2 Hf at 2.13 to 2.25 Å and 2 Zr at 2.13 to 2.26 Å in the perfect crystal.", "r²SCAN": -0.37, "HSE06": -0.38, "PBEsol": -0.36}, {"member": "Si_Hf–v_O(+2)", "note": "The O is on or near a site of its own, 1.7 Å from the nearest part of the defect, and has 1 Si at 1.68 Å, 2 Zr at 2.24 to 2.74 Å and 1 Hf at 2.77 Å. The empty site of O is of kind 3 of 4, which has 2 Hf at 2.04 to 2.14 Å and 1 Zr at 2.17 Å in the perfect crystal.", "r²SCAN": 0.64, "HSE06": 0.61, "PBEsol": 0.54}, {"member": "Si_Hf–v_O(-2)", "note": "The O is on or near a site of its own, 1.7 Å from the nearest part of the defect, and has 1 Si at 1.74 Å, 1 Hf at 2.08 Å and 1 Zr at 2.37 Å. The empty site of O is of kind 3 of 4, which has 2 Hf at 2.04 to 2.13 Å and 1 Zr at 2.17 Å in the perfect crystal. Another O's initial-state shift in r²SCAN is the other way, -0.90 eV against this one's +0.35.", "r²SCAN": 0.32, "HSE06": 0.28, "PBEsol": 0.3}, {"member": "Si_Hf–v_O(0)", "note": "The O is on or near a site of its own, 1.7 Å from the nearest part of the defect, and has 1 Si at 1.69 Å and 2 Zr at 2.12 to 2.25 Å. The empty site of O is of kind 3 of 4, which has 2 Hf at 2.04 to 2.13 Å and 1 Zr at 2.17 Å in the perfect crystal. Another O's initial-state shift in r²SCAN is the other way, -0.75 eV against this one's +0.57.", "r²SCAN": 0.81, "HSE06": 0.81, "PBEsol": 0.75}, {"member": "Sr_Hf–v_O(-2)", "note": "The O is on or near a site of its own, 2.5 Å from the nearest part of the defect, and has 2 Zr at 2.08 to 2.22 Å, 1 Hf at 2.12 Å and 1 Sr at 2.52 Å. The empty site of O is of kind 3 of 4, which has 2 Hf at 2.04 to 2.13 Å and 1 Zr at 2.17 Å in the perfect crystal.", "r²SCAN": -0.79, "HSE06": -0.84, "PBEsol": -0.76}, {"member": "Sr_Hf–v_O(0)", "note": "The O is on or near a site of its own, 2.5 Å from the nearest part of the defect, and has 2 Zr at 2.09 to 2.21 Å, 1 Hf at 2.12 Å and 1 Sr at 2.51 Å. The empty site of O is of kind 3 of 4, which has 2 Hf at 2.04 to 2.13 Å and 1 Zr at 2.17 Å in the perfect crystal. Another O's initial-state shift in r²SCAN is the other way, +0.48 eV against this one's -0.56.", "r²SCAN": -0.58, "HSE06": -0.62, "PBEsol": -0.55}, {"member": "Ta_Hf–v_O(+1)", "note": "The O is on or near a site of its own, 1.9 Å from the nearest part of the defect, and has 1 Ta at 1.93 Å, 1 Hf at 2.20 Å and 1 Zr at 2.24 Å. The empty site of O is of kind 2 of 4, which has 2 Hf at 2.13 to 2.25 Å and 2 Zr at 2.13 to 2.26 Å in the perfect crystal.", "r²SCAN": 0.44, "HSE06": 0.44, "PBEsol": 0.46}, {"member": "Ta_Hf–v_O(+3)", "note": "The O is on or near a site of its own, 1.9 Å from the nearest part of the defect, and has 1 Ta at 1.90 Å, 1 Hf at 2.28 Å and 1 Zr at 2.28 Å. The empty site of O is of kind 2 of 4, which has 2 Hf at 2.13 to 2.25 Å and 2 Zr at 2.13 to 2.26 Å in the perfect crystal.", "r²SCAN": 1.06, "HSE06": 1.09, "PBEsol": 0.99}, {"member": "Ta_Hf–v_O(-1)", "note": "The O is on or near a site of its own, 2.0 Å from the nearest part of the defect, and has 1 Ta at 1.96 Å and 2 Zr at 2.08 to 2.14 Å. The empty site of O is of kind 1 of 4, which has 2 Hf at 2.12 to 2.24 Å and 2 Zr at 2.15 to 2.26 Å in the perfect crystal. Another O's initial-state shift in r²SCAN is the other way, -0.37 eV against this one's +0.48.", "r²SCAN": 0.35, "HSE06": 0.32, "PBEsol": 0.38}, {"member": "Ta_Hf–v_O(-3)", "note": "The O is on or near a site of its own, 2.1 Å from the nearest part of the defect, and has 1 Ta at 2.07 Å, 1 Zr at 2.08 Å and 1 Hf at 2.11 Å. The empty site of O is of kind 4 of 4, which has 2 Zr at 2.04 to 2.16 Å and 1 Hf at 2.13 Å in the perfect crystal.", "r²SCAN": -0.6, "HSE06": -0.65, "PBEsol": -0.5}, {"member": "W_Hf–v_O(+2)", "note": "The O is on or near a site of its own, 1.9 Å from the nearest part of the defect, and has 1 W at 1.85 Å, 1 Hf at 2.27 Å and 1 Zr at 2.29 Å. The empty site of O is of kind 2 of 4, which has 2 Hf at 2.13 to 2.25 Å and 2 Zr at 2.13 to 2.26 Å in the perfect crystal. In the search for starts, another spin was too close to this closed shell to tell which is lower.", "r²SCAN": 1.02, "HSE06": 0.99, "PBEsol": 1.04}, {"member": "W_Hf–v_O(-2)", "note": "The O is on or near a site of its own, 2.0 Å from the nearest part of the defect, and has 1 W at 2.04 Å, 1 Zr at 2.10 Å and 1 Hf at 2.13 Å. The empty site of O is of kind 4 of 4, which has 2 Zr at 2.04 to 2.16 Å and 1 Hf at 2.13 Å in the perfect crystal. Another O's initial-state shift in r²SCAN is the other way, +0.29 eV against this one's -0.18.", "r²SCAN": -0.41, "HSE06": -0.47, "PBEsol": -0.3}, {"member": "Y_Hf–v_O(+1)", "note": "The O is on or near a site of its own, 2.3 Å from the nearest part of the defect, and has 2 Zr at 2.12 to 2.24 Å, 1 Hf at 2.17 Å and 1 Y at 2.27 Å. The empty site of O is of kind 3 of 4, which has 2 Hf at 2.04 to 2.13 Å and 1 Zr at 2.17 Å in the perfect crystal. Another O's initial-state shift in r²SCAN is the other way, +0.55 eV against this one's -0.15.", "r²SCAN": -0.15, "HSE06": -0.16, "PBEsol": -0.14}, {"member": "Y_Hf–v_O(-1)", "note": "The O is on or near a site of its own, 2.2 Å from the nearest part of the defect, and has 1 Zr at 2.05 Å, 1 Hf at 2.07 Å and 1 Y at 2.17 Å. The empty site of O is of kind 1 of 4, which has 2 Hf at 2.12 to 2.24 Å and 2 Zr at 2.15 to 2.26 Å in the perfect crystal.", "r²SCAN": -0.44, "HSE06": -0.46, "PBEsol": -0.41}], "agreement": {"margin": 0.1, "all methods": {"on_each_member's_sign": {"agree": 24, "disagree": 0, "too_close_to_tell": 1}, "on_each_pair's_order": {"agree": 257, "disagree": 0, "too_close_to_tell": 43}}, "HSE06 against r²SCAN": {"on_each_member's_sign": {"agree": 25, "disagree": 0}, "on_each_pair's_order": {"agree": 261, "disagree": 0, "too_close_to_tell": 39}, "mean_difference": -0.0256, "mean_absolute_difference_as_percent_of_the_mean_size": 5.4, "mean_absolute_difference_in_changes_between_members_as_percent_of_their_mean_size": 4.2}, "PBEsol against r²SCAN": {"on_each_member's_sign": {"agree": 24, "disagree": 0, "too_close_to_tell": 1}, "on_each_pair's_order": {"agree": 259, "disagree": 0, "too_close_to_tell": 41}, "mean_difference": 0.0108, "mean_absolute_difference_as_percent_of_the_mean_size": 7.1, "mean_absolute_difference_in_changes_between_members_as_percent_of_their_mean_size": 7.7}}}, {"quantity": "the Zr 3d shift of the defect's own Zr, or else of the one whose bonds it changes most, or if our count of bonds finds none, of the one within 5.5 Å that has the largest initial-state shift, against its own site in the perfect crystal (or, if it's on none, the mean of the sites), in eV", "methods_and_checks": ["Each is a ΔSCF shift in VASP, with a whole core hole, on r²SCAN's structure in a cell of 144 sites, and is positive for a higher binding energy. A small v is a vacancy. This method missed its lab check: r²SCAN's shifts of hosts' atoms were a mean 56% off those measured for the same bonds at surfaces, at interfaces and in films, mostly too large at charged defects and too small at neutral ones, and its shifts of guests were 89% off. That of Si–H in silicon had the wrong sign, and no metal's line was checked."], "members": [{"member": "Al_Hf–v_O(+1)", "note": "The Zr is on or near a site of its own, 2.4 Å from the nearest part of the defect, and has 6 O at 2.01 to 2.18 Å. The empty site of O is of kind 3 of 4, which has 2 Hf at 2.04 to 2.13 Å and 1 Zr at 2.17 Å in the perfect crystal.", "r²SCAN": 0.19, "HSE06": 0.22, "PBEsol": 0.19}, {"member": "La_Hf–v_O(+1)", "note": "The Zr is on or near a site of its own, 2.4 Å from the nearest part of the defect, and has 6 O at 2.02 to 2.17 Å. The empty site of O is of kind 3 of 4, which has 2 Hf at 2.04 to 2.13 Å and 1 Zr at 2.17 Å in the perfect crystal.", "r²SCAN": 0.13, "HSE06": 0.16, "PBEsol": 0.13}, {"member": "La_Hf–v_O(-1)", "note": "The Zr is on or near a site of its own, 2.2 Å from the nearest part of the defect, and has 6 O at 2.06 to 2.30 Å. The empty site of O is of kind 3 of 4, which has 2 Hf at 2.04 to 2.13 Å and 1 Zr at 2.17 Å in the perfect crystal.", "r²SCAN": -1.49, "HSE06": -1.68, "PBEsol": -1.26}, {"member": "La_Hf–v_O(-3)", "note": "The Zr is on or near a site of its own, 2.0 Å from the nearest part of the defect, and has 6 O at 2.07 to 2.58 Å. The empty site of O is of kind 3 of 4, which has 2 Hf at 2.04 to 2.13 Å and 1 Zr at 2.17 Å in the perfect crystal. With the hole the far atoms feel only part of the charge that they do of a hole in the perfect crystal (60% in r²SCAN, 54% in HSE06 and 62% in PBEsol). So some charge may have fallen towards that hole, or another final state may lie close by, and this shift is less sure.", "r²SCAN": -2.45, "HSE06": -2.68, "PBEsol": -2.17}, {"member": "Sr_Hf–v_O(0)", "note": "The Zr is on or near a site of its own, 2.4 Å from the nearest part of the defect, and has 6 O at 2.01 to 2.18 Å. The empty site of O is of kind 3 of 4, which has 2 Hf at 2.04 to 2.13 Å and 1 Zr at 2.17 Å in the perfect crystal. Another Zr's initial-state shift in r²SCAN is the other way, -0.24 eV against this one's +0.03.", "r²SCAN": 0.02, "HSE06": 0.05, "PBEsol": 0.02}, {"member": "Ta_Hf–v_O(+3)", "note": "The Zr is on or near a site of its own, 2.3 Å from the nearest part of the defect, and has 6 O at 2.02 to 2.24 Å. The empty site of O is of kind 2 of 4, which has 2 Hf at 2.13 to 2.25 Å and 2 Zr at 2.13 to 2.26 Å in the perfect crystal.", "r²SCAN": 0.44, "HSE06": 0.46, "PBEsol": 0.41}, {"member": "Ta_Hf–v_O(-1)", "note": "The Zr is on or near a site of its own, 2.1 Å from the nearest part of the defect, and has 6 O at 2.06 to 2.27 Å. The empty site of O is of kind 1 of 4, which has 2 Hf at 2.12 to 2.24 Å and 2 Zr at 2.15 to 2.26 Å in the perfect crystal.", "r²SCAN": -1.84, "HSE06": -1.94, "PBEsol": -1.7}, {"member": "Ta_Hf–v_O(-3)", "note": "The Zr is on or near a site of its own, 1.8 Å from the nearest part of the defect, and has 6 O at 2.20 to 2.48 Å and 1 Ta at 2.79 Å. The empty site of O is of kind 4 of 4, which has 2 Zr at 2.04 to 2.16 Å and 1 Hf at 2.13 Å in the perfect crystal. With the hole the far atoms feel only part of the charge that they do of a hole in the perfect crystal (47% in r²SCAN, 45% in HSE06 and 51% in PBEsol). So some charge may have fallen towards that hole, or another final state may lie close by, and this shift is less sure.", "r²SCAN": -2.83, "HSE06": -3.03, "PBEsol": -2.54}, {"member": "W_Hf–v_O(-2)", "note": "The Zr is on or near a site of its own, 1.8 Å from the nearest part of the defect, and has 6 O at 2.19 to 2.50 Å and 1 W at 2.70 Å. The empty site of O is of kind 4 of 4, which has 2 Zr at 2.04 to 2.16 Å and 1 Hf at 2.13 Å in the perfect crystal. With the hole the far atoms feel only part of the charge that they do of a hole in the perfect crystal (58% in r²SCAN, 57% in HSE06 and 62% in PBEsol). So some charge may have fallen towards that hole, or another final state may lie close by, and this shift is less sure.", "r²SCAN": -2.22, "HSE06": -2.29, "PBEsol": -2.04}, {"member": "Y_Hf–v_O(+1)", "note": "The Zr is on or near a site of its own, 2.4 Å from the nearest part of the defect, and has 6 O at 2.01 to 2.18 Å. The empty site of O is of kind 3 of 4, which has 2 Hf at 2.04 to 2.13 Å and 1 Zr at 2.17 Å in the perfect crystal.", "r²SCAN": 0.16, "HSE06": 0.19, "PBEsol": 0.16}], "agreement": {"margin": 0.1, "all methods": {"on_each_member's_sign": {"agree": 9, "disagree": 0, "too_close_to_tell": 1}, "on_each_pair's_order": {"agree": 42, "disagree": 0, "too_close_to_tell": 3}}, "HSE06 against r²SCAN": {"on_each_member's_sign": {"agree": 9, "disagree": 0, "too_close_to_tell": 1}, "on_each_pair's_order": {"agree": 42, "disagree": 0, "too_close_to_tell": 3}, "mean_difference": -0.065, "mean_absolute_difference_as_percent_of_the_mean_size": 7.9, "mean_absolute_difference_in_changes_between_members_as_percent_of_their_mean_size": 8.2}, "PBEsol against r²SCAN": {"on_each_member's_sign": {"agree": 9, "disagree": 0, "too_close_to_tell": 1}, "on_each_pair's_order": {"agree": 42, "disagree": 0, "too_close_to_tell": 3}, "mean_difference": 0.109, "mean_absolute_difference_as_percent_of_the_mean_size": 9.8, "mean_absolute_difference_in_changes_between_members_as_percent_of_their_mean_size": 9.9}}}, {"quantity": "the Hf 4f shift of the defect's own Hf, or else of the one whose bonds it changes most, or if our count of bonds finds none, of the one within 5.5 Å that has the largest initial-state shift, against its own site in the perfect crystal (or, if it's on none, the mean of the sites), in eV", "methods_and_checks": ["Each is a ΔSCF shift in VASP, with a whole core hole, on r²SCAN's structure in a cell of 144 sites, and is positive for a higher binding energy. A small v is a vacancy. This method missed its lab check: r²SCAN's shifts of hosts' atoms were a mean 56% off those measured for the same bonds at surfaces, at interfaces and in films, mostly too large at charged defects and too small at neutral ones, and its shifts of guests were 89% off. That of Si–H in silicon had the wrong sign, and no metal's line was checked. In our tests on a few gas molecules, this PAW file for Hf, with its frozen core, made Hf 4f shifts from the HfO₂ molecule's line about 0.3 eV (19%) larger than all-electron ΔSCF's in PySCF."], "members": [{"member": "Al_Hf–v_O(-1)", "note": "The Hf is on or near a site of its own, 2.1 Å from the nearest part of the defect, and has 6 O at 2.05 to 2.23 Å. The empty site of O is of kind 2 of 4, which has 2 Hf at 2.13 to 2.25 Å and 2 Zr at 2.13 to 2.26 Å in the perfect crystal.", "r²SCAN": -1.16, "HSE06": -1.23, "PBEsol": -0.99}, {"member": "Ga_Hf–v_O(+1)", "note": "The Hf is on or near a site of its own, 2.3 Å from the nearest part of the defect, and has 6 O at 2.05 to 2.17 Å. The empty site of O is of kind 3 of 4, which has 2 Hf at 2.04 to 2.14 Å and 1 Zr at 2.17 Å in the perfect crystal.", "r²SCAN": 0.35, "HSE06": 0.39, "PBEsol": 0.34}, {"member": "Ga_Hf–v_O(-1)", "note": "The Hf is on or near a site of its own, 2.2 Å from the nearest part of the defect, and has 6 O at 2.01 to 2.24 Å. The empty site of O is of kind 3 of 4, which has 2 Hf at 2.04 to 2.14 Å and 1 Zr at 2.17 Å in the perfect crystal.", "r²SCAN": -0.2, "HSE06": -0.2, "PBEsol": -0.16}, {"member": "Ga_Hf–v_O(-3)", "note": "The Hf is on or near a site of its own, 2.1 Å from the nearest part of the defect, and has 6 O at 2.06 to 2.40 Å and 1 Ga at 2.81 Å. The empty site of O is of kind 3 of 4, which has 2 Hf at 2.04 to 2.14 Å and 1 Zr at 2.17 Å in the perfect crystal.", "r²SCAN": -1.43, "HSE06": -1.55, "PBEsol": -1.25}, {"member": "La_Hf–v_O(+1)", "note": "The Hf is on or near a site of its own, 2.4 Å from the nearest part of the defect, and has 6 O at 1.99 to 2.23 Å. The empty site of O is of kind 3 of 4, which has 2 Hf at 2.04 to 2.13 Å and 1 Zr at 2.17 Å in the perfect crystal.", "r²SCAN": 0.15, "HSE06": 0.18, "PBEsol": 0.15}, {"member": "La_Hf–v_O(-1)", "note": "The Hf is on or near a site of its own, 2.2 Å from the nearest part of the defect, and has 6 O at 2.03 to 2.24 Å. The empty site of O is of kind 3 of 4, which has 2 Hf at 2.04 to 2.13 Å and 1 Zr at 2.17 Å in the perfect crystal.", "r²SCAN": -0.84, "HSE06": -0.88, "PBEsol": -0.68}, {"member": "La_Hf–v_O(-3)", "note": "The Hf is on or near a site of its own, 2.1 Å from the nearest part of the defect, and has 6 O at 2.07 to 2.30 Å. The empty site of O is of kind 3 of 4, which has 2 Hf at 2.04 to 2.13 Å and 1 Zr at 2.17 Å in the perfect crystal.", "r²SCAN": -1.87, "HSE06": -2.0, "PBEsol": -1.6}, {"member": "Mg_Hf–v_O(-2)", "note": "The Hf is on or near a site of its own, 2.1 Å from the nearest part of the defect, and has 6 O at 2.06 to 2.21 Å. The empty site of O is of kind 2 of 4, which has 2 Hf at 2.13 to 2.25 Å and 2 Zr at 2.13 to 2.26 Å in the perfect crystal.", "r²SCAN": -1.21, "HSE06": -1.26, "PBEsol": -1.05}, {"member": "Mg_Hf–v_O(0)", "note": "The Hf is on or near a site of its own, 2.4 Å from the nearest part of the defect, and has 6 O at 2.00 to 2.23 Å. The empty site of O is of kind 3 of 4, which has 2 Hf at 2.04 to 2.13 Å and 1 Zr at 2.17 Å in the perfect crystal.", "r²SCAN": 0.01, "HSE06": 0.03, "PBEsol": 0.02}, {"member": "Sc_Hf–v_O(+1)", "note": "The Hf is on or near a site of its own, 2.4 Å from the nearest part of the defect, and has 6 O at 2.00 to 2.23 Å. The empty site of O is of kind 3 of 4, which has 2 Hf at 2.04 to 2.13 Å and 1 Zr at 2.17 Å in the perfect crystal.", "r²SCAN": 0.11, "HSE06": 0.14, "PBEsol": 0.11}, {"member": "Sc_Hf–v_O(-1)", "note": "The Hf is on or near a site of its own, 2.1 Å from the nearest part of the defect, and has 6 O at 2.05 to 2.19 Å. The empty site of O is of kind 2 of 4, which has 2 Hf at 2.13 to 2.25 Å and 2 Zr at 2.13 to 2.26 Å in the perfect crystal.", "r²SCAN": -1.0, "HSE06": -1.04, "PBEsol": -0.85}, {"member": "Si_Hf–v_O(+2)", "note": "The Hf is on or near a site of its own, 2.3 Å from the nearest part of the defect, and has 6 O at 2.05 to 2.17 Å. The empty site of O is of kind 3 of 4, which has 2 Hf at 2.04 to 2.14 Å and 1 Zr at 2.17 Å in the perfect crystal.", "r²SCAN": 0.47, "HSE06": 0.51, "PBEsol": 0.45}, {"member": "Si_Hf–v_O(-2)", "note": "The Hf is on or near a site of its own, 2.1 Å from the nearest part of the defect, and has 6 O at 2.05 to 2.42 Å and 1 Si at 2.89 Å. The empty site of O is of kind 3 of 4, which has 2 Hf at 2.04 to 2.13 Å and 1 Zr at 2.17 Å in the perfect crystal.", "r²SCAN": -0.96, "HSE06": -1.0, "PBEsol": -0.85}, {"member": "Si_Hf–v_O(0)", "note": "The Hf is on or near a site of its own, 2.2 Å from the nearest part of the defect, and has 6 O at 2.01 to 2.26 Å and 1 Si at 2.92 Å. The empty site of O is of kind 3 of 4, which has 2 Hf at 2.04 to 2.13 Å and 1 Zr at 2.17 Å in the perfect crystal.", "r²SCAN": 0.0, "HSE06": 0.03, "PBEsol": 0.01}, {"member": "Sr_Hf–v_O(-2)", "note": "The Hf is on or near a site of its own, 2.2 Å from the nearest part of the defect, and has 6 O at 2.03 to 2.24 Å. The empty site of O is of kind 3 of 4, which has 2 Hf at 2.04 to 2.13 Å and 1 Zr at 2.17 Å in the perfect crystal.", "r²SCAN": -0.98, "HSE06": -1.03, "PBEsol": -0.8}, {"member": "Ta_Hf–v_O(+1)", "note": "The Hf is on or near a site of its own, 2.3 Å from the nearest part of the defect, and has 6 O at 2.01 to 2.23 Å. The empty site of O is of kind 2 of 4, which has 2 Hf at 2.13 to 2.25 Å and 2 Zr at 2.13 to 2.26 Å in the perfect crystal. Another Hf's initial-state shift in r²SCAN is the other way, +0.24 eV against this one's -0.06.", "r²SCAN": -0.31, "HSE06": -0.28, "PBEsol": -0.3}, {"member": "W_Hf–v_O(+2)", "note": "The Hf is on or near a site of its own, 2.4 Å from the nearest part of the defect, and has 6 O at 2.01 to 2.22 Å. The empty site of O is of kind 2 of 4, which has 2 Hf at 2.13 to 2.25 Å and 2 Zr at 2.13 to 2.26 Å in the perfect crystal. In the search for starts, another spin was too close to this closed shell to tell which is lower.", "r²SCAN": -0.05, "HSE06": 0.01, "PBEsol": -0.07}, {"member": "Y_Hf–v_O(-1)", "note": "The Hf is on or near a site of its own, 2.3 Å from the nearest part of the defect, and has 6 O at 2.04 to 2.28 Å. The empty site of O is of kind 1 of 4, which has 2 Hf at 2.12 to 2.24 Å and 2 Zr at 2.15 to 2.26 Å in the perfect crystal.", "r²SCAN": -0.76, "HSE06": -0.79, "PBEsol": -0.67}], "agreement": {"margin": 0.1, "all methods": {"on_each_member's_sign": {"agree": 15, "disagree": 0, "too_close_to_tell": 3}, "on_each_pair's_order": {"agree": 140, "disagree": 0, "too_close_to_tell": 13}}, "HSE06 against r²SCAN": {"on_each_member's_sign": {"agree": 15, "disagree": 0, "too_close_to_tell": 3}, "on_each_pair's_order": {"agree": 142, "disagree": 0, "too_close_to_tell": 11}, "mean_difference": -0.0161, "mean_absolute_difference_as_percent_of_the_mean_size": 7.2, "mean_absolute_difference_in_changes_between_members_as_percent_of_their_mean_size": 8.0}, "PBEsol against r²SCAN": {"on_each_member's_sign": {"agree": 15, "disagree": 0, "too_close_to_tell": 3}, "on_each_pair's_order": {"agree": 141, "disagree": 0, "too_close_to_tell": 12}, "mean_difference": 0.0828, "mean_absolute_difference_as_percent_of_the_mean_size": 13.4, "mean_absolute_difference_in_changes_between_members_as_percent_of_their_mean_size": 13.1}}}]}